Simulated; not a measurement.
{"series": "Thermal ALD from MoOCl4 and SiH4 and then H2", "what_changes": "the film or its face", "about": "These values are gathered from the members' own records, and the series may have further members that aren't given here. A pair of members is compared in the methods that have both. The methods disagree on it if two put it in opposite orders, each by more than any stated margin, and it's otherwise too close to tell if one is within that margin. Signs are counted likewise. A percentage is null where the mean size is within the margin. Agreement between methods doesn't show that they're right.", "quantities": [{"quantity": "the lowest temperature at which the film grows, limited or not, in K", "methods_and_checks": ["Our own mean-field simulations of thermal ALD on one face of the film, every 25 °C from 50 to 650 °C, with rate constants from plane-wave DFT: rev-vdW-DF2's structures and vibrations, and each functional's single points. Doses are 10 Pa of the precursor for 2 s and 100 Pa of each co-reactant for 10 s. optB88-vdW is close kin to rev-vdW-DF2, and RPBE has no dispersion, which can give a molecule a false barrier to landing. The model has only the film's own surface and buries free carbon only where a quantity says so, so it can miss the decomposition that ends a real window. It assumes that by-products never return, so that an uphill cycle can run, that a dose of Si or B limits itself, and that just one layer of a compound film can react in a cycle, and mixes freely. It also assumes that H and a co-reactant's own species don't crowd the precursor's, though in DFT's layers they do. Many windows rest on that, so a note gives rev-vdW-DF2's value with shared crowding where it differs. Each cycle has its own list of steps, whose choice can change a carbon-bearing precursor's growth hundreds of times, and decide whether there is any. A full layer can jam, since a step's products need their whole size in it, which can give a false lack of growth. Growth can be very sensitive to those sizes: making one residue 7% smaller cut one cycle's a hundredfold, and giving fragments that differ only in H their own sizes, in place of one, moved some onsets by over 200 K, in several functionals alike. Growth counts as the film's where it's near its composition, the precursor doesn't go on depositing with its residues, and no one foreign solid stays favoured, with over one atom a nm² of its foreign elements on the face, through all the doses (in unlimited growth, the precursor's) of the last cycle, or of most of the last ones where they swing. One usually is after some dose, so a real film may be impure. Growth doesn't count as self-limited where a longer dose of the precursor, or of a co-reactant with Al or Zn, was found to raise the deposit steeply, to several layers. All four functionals put every checked deposition from a halide, a carbonyl or RuO4 too far uphill, by about half of its enthalpy's mean size, so a lack of growth, or etching, may be false even where they agree. This model missed our pass mark against published processes (70% of each outcome right, and temperatures within 50 K, better than guessing their median and 75% in order). So did an earlier version, whose cases guided its changes. It ran at its own doses, on flat faces, and is fitted to no case, but wasn't built blind to any. Growth counted, self-limited or not, at any temperature that the paper tried, unless one foreign solid stayed favoured. The figures are rev-vdW-DF2's. Its new cases are too few for a pass. Of 6 processes that grew the metal, it grew it in 3, but all of those are just old cases with one more dose. In 6 that grew an oxide or a nitride, it grew no metal, but nothing else either. For 7 precursors, its temperatures of decomposition were a mean 219 K from the published ones (42% of the absolute temperature; +162 K with its sign), or 120 K (23%; +40 K) if their carbon can become graphite, against 85 K for guessing their median. Many of the published ones are only upper bounds, and one is disputed. On the old cases, which are no test of the changes, it grew the metal in 19 of the 24 that did (RPBE in 4, and rev-vdW-DF2 in 2 if every adsorbate crowds every other), and wrongly in 3 of the 11 that didn't. It was off by 78 K (16%; +58 K) in 18 lowest reported temperatures of growth, against 47 K for guessing, and by 267 K (50%; +255 K) in 8 of decomposition, or 126 K (24%; +37 K) with graphite, against 86 K. Temperatures outside 50 to 650 °C count as those ends, and without graphite 9 of the 15 precursors didn't decompose below 650 °C. Most of the processes that grew the metal burn the ligands of Ru, Rh or Ir, and none confirms the model's growth from a chloride, or of a silicide or an aluminide. The model also missed our pass mark on published processes for Co, Cu, Ni, Pt, W and four nitrides, with no silicide or aluminide among them. They were listed beforehand, but the model was then changed after runs on closely related cycles, and a few weren't calculated. In rev-vdW-DF2 it grew the metal in 13 of 15 that did (7 if every adsorbate crowds every other, and 4 in RPBE), though two of those were only a Cu precursor's own decomposition. The count stayed at 13 until more of nitrogen's steps were added, which made it 14, but that came after these results had been seen, so the gain is no test. It grew the metal in just 2 of 12 more that had been set aside as poorer tests. It grew a conducting nitride in 2 of 10 that did, and only from 450 °C. Of 28 that gave an oxide, another nitride or nothing, it wrongly grew the conductor in 11 (4 with that crowding), and nothing in 14. With O₂ or O₃ as the only co-reactant, all 12 processes of Co, Cu, Ni and W really gave oxides, but it gave the metal in 7. It was off by a mean 122 K (23% of the absolute temperature; +89 K with its sign) in 11 lowest reported temperatures of growth, most of all on the nitrides, against 79 K for guessing their median. In 11 temperatures of decomposition, many only bounds and none on Cu or Ni, it was off by 264 K (51%; +264 K), or 135 K (26%; +84 K) with graphite, against 66 K. Those figures count as 650 °C the 2 that didn't grow below that, and the 7 that didn't decompose (1 with graphite)."], "members": [{"member": "Mo₃Si(110)", "note": "None up to 923 K in rev-vdW-DF2, r²SCAN+rVV10, optB88-vdW and RPBE. MoCl4 or MoOCl3 or SiO leaves as fast as its vapour pressure in the model allows at 550 to 650 °C in rev-vdW-DF2; 50 and 550 to 650 °C in optB88-vdW; 425 to 500 °C in RPBE. That rate is an upper bound, and the pressure can be several powers of ten off, so any etching, onset or end of growth there is unsure. At 150 to 175 °C in RPBE the cycles don't settle, but swing, and their mean is given. Such swings need the model's uniform layer, and may not be real. Up to 400 °C the film is etched as MoOCl3 in only some functionals (125 to 400 °C in RPBE), so that may be their error. In rev-vdW-DF2 at 50 to 400 °C a dose converts or removes nearly all of the main solid in the one layer within reach, so with a deeper reach it might go on. Near or below the simulated amounts of O*, DFT's layers rebuild the face or react, so their saturation is unsure, and a real face may go on reacting."}, {"member": "Mo₅Si₃(110)", "note": "None up to 923 K in rev-vdW-DF2, r²SCAN+rVV10, optB88-vdW and RPBE. SiO leaves as fast as its vapour pressure in the model allows at 550 to 650 °C in rev-vdW-DF2; 550 to 650 °C in optB88-vdW; 425 to 475 °C in RPBE. That rate is an upper bound, and the pressure can be several powers of ten off, so any etching, onset or end of growth there is unsure. At 325 °C in RPBE the cycles don't settle, but swing, and their mean is given. Such swings need the model's uniform layer, and may not be real. Up to 400 °C the film is etched as MoOCl3 in only some functionals (225 to 400 °C in RPBE), so that may be their error. Near or below the simulated amounts of O*, DFT's layers rebuild the face or react, so their saturation is unsure, and a real face may go on reacting."}, {"member": "hexagonal MoSi₂(10-11)", "note": "None up to 923 K in RPBE. With shared crowding, none. At 400 °C rev-vdW-DF2 favours solid SiO2 after SiH4, by 0.78 eV an atom; and SiO2 after H2, by 0.78 eV an atom. The model keeps such atoms on top, for another dose to remove, so a real film may be less pure, or that solid. SiO leaves as fast as its vapour pressure in the model allows at 550 to 650 °C in rev-vdW-DF2; 550 to 650 °C in optB88-vdW; 425 to 450 °C in RPBE. That rate is an upper bound, and the pressure can be several powers of ten off, so any etching, onset or end of growth there is unsure. Whether the film grows up to 400 °C in rev-vdW-DF2 is reversed if a metal atom can join or leave the film with one halogen, as at a kink. In rev-vdW-DF2 at 100 to 400 °C a dose converts or removes nearly all of the main solid in the one layer within reach, so with a deeper reach it might go on. Near or below the simulated amounts of Cl* and O*, DFT's layers rebuild the face or react, so their saturation is unsure, and a real face may go on reacting.", "rev-vdW-DF2": 673.0, "r²SCAN+rVV10": 823.0, "optB88-vdW": 648.0}, {"member": "tetragonal MoSi₂(110)", "note": "None up to 923 K in RPBE. With shared crowding, none. The cycles already deposit from 623 K in rev-vdW-DF2 (solid SiO2), and only the favouring of that solid keeps this from counting. How much of it would form wasn't calculated. At 400 °C rev-vdW-DF2 favours solid MoO2 after MoOCl4, by 0.55 eV an atom; and SiO2 after SiH4, by 1.59 eV an atom; and SiO2 after H2, by 0.86 eV an atom. The model keeps such atoms on top, for another dose to remove, so a real film may be less pure, or that solid. MoOCl3 or SiO leaves as fast as its vapour pressure in the model allows at 550 to 650 °C in rev-vdW-DF2; 50 and 550 to 650 °C in optB88-vdW; 425 to 525 °C in RPBE. That rate is an upper bound, and the pressure can be several powers of ten off, so any etching, onset or end of growth there is unsure. Up to 400 °C the film is etched as MoOCl3 in only some functionals (300 to 400 °C in RPBE), so that may be their error. In rev-vdW-DF2 at 300 to 400 °C a dose converts or removes nearly all of the main solid in the one layer within reach, so with a deeper reach it might go on.", "rev-vdW-DF2": 648.0, "r²SCAN+rVV10": 748.0, "optB88-vdW": 648.0}, {"member": "tetragonal MoSi₂(112)", "note": "None up to 923 K in rev-vdW-DF2, r²SCAN+rVV10, optB88-vdW and RPBE. The cycles already deposit from 848 K in rev-vdW-DF2 (solid SiO2) and 873 K in optB88-vdW (solid SiO2), and only the favouring of that solid keeps this from counting. How much of it would form wasn't calculated. SiO leaves as fast as its vapour pressure in the model allows at 550 to 650 °C in rev-vdW-DF2; 550 to 650 °C in optB88-vdW; 425 to 475 °C in RPBE. That rate is an upper bound, and the pressure can be several powers of ten off, so any etching, onset or end of growth there is unsure. Up to 400 °C the film is etched as MoOCl3 in only some functionals (175 to 400 °C in RPBE), so that may be their error. Near or below the simulated amounts of Cl*, O* and Si*, DFT's layers rebuild the face or react, so their saturation is unsure, and a real face may go on reacting."}], "agreement": {"margin": 25.0, "all methods": {"on_each_member's_sign": {"agree": 2, "disagree": 0}, "on_each_pair's_order": {"agree": 0, "disagree": 0, "too_close_to_tell": 1}}, "r²SCAN+rVV10 against rev-vdW-DF2": {"on_each_member's_sign": {"agree": 2, "disagree": 0}, "on_each_pair's_order": {"agree": 0, "disagree": 0, "too_close_to_tell": 1}, "mean_difference": 125.0, "mean_absolute_difference_as_percent_of_the_mean_size": 18.9, "mean_absolute_difference_in_changes_between_members_as_percent_of_their_mean_size": null}, "optB88-vdW against rev-vdW-DF2": {"on_each_member's_sign": {"agree": 2, "disagree": 0}, "on_each_pair's_order": {"agree": 0, "disagree": 0, "too_close_to_tell": 1}, "mean_difference": -12.5, "mean_absolute_difference_as_percent_of_the_mean_size": 1.9, "mean_absolute_difference_in_changes_between_members_as_percent_of_their_mean_size": null}}}, {"quantity": "the width of the film's window of self-limited growth up to 400 °C, in K (25 for each temperature in it)", "methods_and_checks": ["Our own mean-field simulations of thermal ALD on one face of the film, every 25 °C from 50 to 650 °C, with rate constants from plane-wave DFT: rev-vdW-DF2's structures and vibrations, and each functional's single points. Doses are 10 Pa of the precursor for 2 s and 100 Pa of each co-reactant for 10 s. optB88-vdW is close kin to rev-vdW-DF2, and RPBE has no dispersion, which can give a molecule a false barrier to landing. The model has only the film's own surface and buries free carbon only where a quantity says so, so it can miss the decomposition that ends a real window. It assumes that by-products never return, so that an uphill cycle can run, that a dose of Si or B limits itself, and that just one layer of a compound film can react in a cycle, and mixes freely. It also assumes that H and a co-reactant's own species don't crowd the precursor's, though in DFT's layers they do. Many windows rest on that, so a note gives rev-vdW-DF2's value with shared crowding where it differs. Each cycle has its own list of steps, whose choice can change a carbon-bearing precursor's growth hundreds of times, and decide whether there is any. A full layer can jam, since a step's products need their whole size in it, which can give a false lack of growth. Growth can be very sensitive to those sizes: making one residue 7% smaller cut one cycle's a hundredfold, and giving fragments that differ only in H their own sizes, in place of one, moved some onsets by over 200 K, in several functionals alike. Growth counts as the film's where it's near its composition, the precursor doesn't go on depositing with its residues, and no one foreign solid stays favoured, with over one atom a nm² of its foreign elements on the face, through all the doses (in unlimited growth, the precursor's) of the last cycle, or of most of the last ones where they swing. One usually is after some dose, so a real film may be impure. Growth doesn't count as self-limited where a longer dose of the precursor, or of a co-reactant with Al or Zn, was found to raise the deposit steeply, to several layers. All four functionals put every checked deposition from a halide, a carbonyl or RuO4 too far uphill, by about half of its enthalpy's mean size, so a lack of growth, or etching, may be false even where they agree. This model missed our pass mark against published processes (70% of each outcome right, and temperatures within 50 K, better than guessing their median and 75% in order). So did an earlier version, whose cases guided its changes. It ran at its own doses, on flat faces, and is fitted to no case, but wasn't built blind to any. Growth counted, self-limited or not, at any temperature that the paper tried, unless one foreign solid stayed favoured. The figures are rev-vdW-DF2's. Its new cases are too few for a pass. Of 6 processes that grew the metal, it grew it in 3, but all of those are just old cases with one more dose. In 6 that grew an oxide or a nitride, it grew no metal, but nothing else either. For 7 precursors, its temperatures of decomposition were a mean 219 K from the published ones (42% of the absolute temperature; +162 K with its sign), or 120 K (23%; +40 K) if their carbon can become graphite, against 85 K for guessing their median. Many of the published ones are only upper bounds, and one is disputed. On the old cases, which are no test of the changes, it grew the metal in 19 of the 24 that did (RPBE in 4, and rev-vdW-DF2 in 2 if every adsorbate crowds every other), and wrongly in 3 of the 11 that didn't. It was off by 78 K (16%; +58 K) in 18 lowest reported temperatures of growth, against 47 K for guessing, and by 267 K (50%; +255 K) in 8 of decomposition, or 126 K (24%; +37 K) with graphite, against 86 K. Temperatures outside 50 to 650 °C count as those ends, and without graphite 9 of the 15 precursors didn't decompose below 650 °C. Most of the processes that grew the metal burn the ligands of Ru, Rh or Ir, and none confirms the model's growth from a chloride, or of a silicide or an aluminide. The model also missed our pass mark on published processes for Co, Cu, Ni, Pt, W and four nitrides, with no silicide or aluminide among them. They were listed beforehand, but the model was then changed after runs on closely related cycles, and a few weren't calculated. In rev-vdW-DF2 it grew the metal in 13 of 15 that did (7 if every adsorbate crowds every other, and 4 in RPBE), though two of those were only a Cu precursor's own decomposition. The count stayed at 13 until more of nitrogen's steps were added, which made it 14, but that came after these results had been seen, so the gain is no test. It grew the metal in just 2 of 12 more that had been set aside as poorer tests. It grew a conducting nitride in 2 of 10 that did, and only from 450 °C. Of 28 that gave an oxide, another nitride or nothing, it wrongly grew the conductor in 11 (4 with that crowding), and nothing in 14. With O₂ or O₃ as the only co-reactant, all 12 processes of Co, Cu, Ni and W really gave oxides, but it gave the metal in 7. It was off by a mean 122 K (23% of the absolute temperature; +89 K with its sign) in 11 lowest reported temperatures of growth, most of all on the nitrides, against 79 K for guessing their median. In 11 temperatures of decomposition, many only bounds and none on Cu or Ni, it was off by 264 K (51%; +264 K), or 135 K (26%; +84 K) with graphite, against 66 K. Those figures count as 650 °C the 2 that didn't grow below that, and the 7 that didn't decompose (1 with graphite)."], "members": [{"member": "Mo₃Si(110)", "note": "MoCl4 or MoOCl3 or SiO leaves as fast as its vapour pressure in the model allows at 550 to 650 °C in rev-vdW-DF2; 50 and 550 to 650 °C in optB88-vdW; 425 to 500 °C in RPBE. That rate is an upper bound, and the pressure can be several powers of ten off, so any etching, onset or end of growth there is unsure. At 150 to 175 °C in RPBE the cycles don't settle, but swing, and their mean is given. Such swings need the model's uniform layer, and may not be real. Up to 400 °C the film is etched as MoOCl3 in only some functionals (125 to 400 °C in RPBE), so that may be their error. In rev-vdW-DF2 at 50 to 400 °C a dose converts or removes nearly all of the main solid in the one layer within reach, so with a deeper reach it might go on. Near or below the simulated amounts of O*, DFT's layers rebuild the face or react, so their saturation is unsure, and a real face may go on reacting.", "rev-vdW-DF2": 0.0, "r²SCAN+rVV10": 0.0, "optB88-vdW": 0.0, "RPBE": 0.0}, {"member": "Mo₅Si₃(110)", "note": "SiO leaves as fast as its vapour pressure in the model allows at 550 to 650 °C in rev-vdW-DF2; 550 to 650 °C in optB88-vdW; 425 to 475 °C in RPBE. That rate is an upper bound, and the pressure can be several powers of ten off, so any etching, onset or end of growth there is unsure. At 325 °C in RPBE the cycles don't settle, but swing, and their mean is given. Such swings need the model's uniform layer, and may not be real. Up to 400 °C the film is etched as MoOCl3 in only some functionals (225 to 400 °C in RPBE), so that may be their error. Near or below the simulated amounts of O*, DFT's layers rebuild the face or react, so their saturation is unsure, and a real face may go on reacting.", "rev-vdW-DF2": 0.0, "r²SCAN+rVV10": 0.0, "optB88-vdW": 0.0, "RPBE": 0.0}, {"member": "hexagonal MoSi₂(10-11)", "note": "With shared crowding, 0 K. At 400 °C rev-vdW-DF2 favours solid SiO2 after SiH4, by 0.78 eV an atom; and SiO2 after H2, by 0.78 eV an atom. The model keeps such atoms on top, for another dose to remove, so a real film may be less pure, or that solid. SiO leaves as fast as its vapour pressure in the model allows at 550 to 650 °C in rev-vdW-DF2; 550 to 650 °C in optB88-vdW; 425 to 450 °C in RPBE. That rate is an upper bound, and the pressure can be several powers of ten off, so any etching, onset or end of growth there is unsure. Whether the film grows up to 400 °C in rev-vdW-DF2 is reversed if a metal atom can join or leave the film with one halogen, as at a kink. In rev-vdW-DF2 at 100 to 400 °C a dose converts or removes nearly all of the main solid in the one layer within reach, so with a deeper reach it might go on. Near or below the simulated amounts of Cl* and O*, DFT's layers rebuild the face or react, so their saturation is unsure, and a real face may go on reacting.", "rev-vdW-DF2": 25.0, "r²SCAN+rVV10": 0.0, "optB88-vdW": 50.0, "RPBE": 0.0}, {"member": "tetragonal MoSi₂(110)", "note": "With shared crowding, 0 K. At 400 °C rev-vdW-DF2 favours solid MoO2 after MoOCl4, by 0.55 eV an atom; and SiO2 after SiH4, by 1.59 eV an atom; and SiO2 after H2, by 0.86 eV an atom. The model keeps such atoms on top, for another dose to remove, so a real film may be less pure, or that solid. MoOCl3 or SiO leaves as fast as its vapour pressure in the model allows at 550 to 650 °C in rev-vdW-DF2; 50 and 550 to 650 °C in optB88-vdW; 425 to 525 °C in RPBE. That rate is an upper bound, and the pressure can be several powers of ten off, so any etching, onset or end of growth there is unsure. Up to 400 °C the film is etched as MoOCl3 in only some functionals (300 to 400 °C in RPBE), so that may be their error. In rev-vdW-DF2 at 300 to 400 °C a dose converts or removes nearly all of the main solid in the one layer within reach, so with a deeper reach it might go on.", "rev-vdW-DF2": 50.0, "r²SCAN+rVV10": 0.0, "optB88-vdW": 50.0, "RPBE": 0.0}, {"member": "tetragonal MoSi₂(112)", "note": "SiO leaves as fast as its vapour pressure in the model allows at 550 to 650 °C in rev-vdW-DF2; 550 to 650 °C in optB88-vdW; 425 to 475 °C in RPBE. That rate is an upper bound, and the pressure can be several powers of ten off, so any etching, onset or end of growth there is unsure. Up to 400 °C the film is etched as MoOCl3 in only some functionals (175 to 400 °C in RPBE), so that may be their error. Near or below the simulated amounts of Cl*, O* and Si*, DFT's layers rebuild the face or react, so their saturation is unsure, and a real face may go on reacting.", "rev-vdW-DF2": 0.0, "r²SCAN+rVV10": 0.0, "optB88-vdW": 0.0, "RPBE": 0.0}], "agreement": {"margin": 25.0, "all methods but RPBE": {"on_each_member's_sign": {"agree": 0, "disagree": 0, "too_close_to_tell": 5}, "on_each_pair's_order": {"agree": 0, "disagree": 0, "too_close_to_tell": 10}}, "all methods": {"on_each_member's_sign": {"agree": 0, "disagree": 0, "too_close_to_tell": 5}, "on_each_pair's_order": {"agree": 0, "disagree": 0, "too_close_to_tell": 10}}, "r²SCAN+rVV10 against rev-vdW-DF2": {"on_each_member's_sign": {"agree": 0, "disagree": 0, "too_close_to_tell": 5}, "on_each_pair's_order": {"agree": 0, "disagree": 0, "too_close_to_tell": 10}, "mean_difference": -15.0, "mean_absolute_difference_as_percent_of_the_mean_size": null, "mean_absolute_difference_in_changes_between_members_as_percent_of_their_mean_size": null}, "optB88-vdW against rev-vdW-DF2": {"on_each_member's_sign": {"agree": 1, "disagree": 0, "too_close_to_tell": 4}, "on_each_pair's_order": {"agree": 3, "disagree": 0, "too_close_to_tell": 7}, "mean_difference": 5.0, "mean_absolute_difference_as_percent_of_the_mean_size": null, "mean_absolute_difference_in_changes_between_members_as_percent_of_their_mean_size": null}, "RPBE against rev-vdW-DF2": {"on_each_member's_sign": {"agree": 0, "disagree": 0, "too_close_to_tell": 5}, "on_each_pair's_order": {"agree": 0, "disagree": 0, "too_close_to_tell": 10}, "mean_difference": -15.0, "mean_absolute_difference_as_percent_of_the_mean_size": null, "mean_absolute_difference_in_changes_between_members_as_percent_of_their_mean_size": null}}}]}